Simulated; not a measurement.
{"series": "Pairs of Cu on a site of Ga with a defect on a site of As in zinc-blende GaAs, at the charge 0", "what_changes": "the partner", "about": "These values are gathered from the members' own records, and the series may have further members that aren't given here. A pair of members is compared in the methods that have both. The methods disagree on it if two put it in opposite orders, each by more than any stated margin, and it's otherwise too close to tell if one is within that margin. Signs are counted likewise. A percentage is null where the mean size is within the margin. Agreement between methods doesn't show that they're right.", "quantities": [{"quantity": "the relaxation volume, in Å³", "methods_and_checks": ["Plane-wave PAW DFT, from supercells' stresses, with each method on its own lattice. Against measurements, and as a share of their mean size, HSE06 missed the volumes of 12 dopants in Si, Ge, GaAs and diamond by 20% on average, the pressure shifts of 16 levels in Si, Ge, GaAs and InP by 19%, and the traceless dipoles of 6 defects in Si and diamond by 26%, with every clear sign right. Most of those levels' shifts are largely the band's own. No other host was checked, and so no oxide or nitride."], "members": [{"member": "Ga on a site of As", "HSE06": 3.9, "DD-r²SCAN": 0.1, "HSEsol": 1.8}, {"member": "N on a site of As", "HSE06": -33.7, "DD-r²SCAN": -33.4, "r²SCAN": -34.0}, {"member": "O on a site of As", "HSE06": -19.7, "DD-r²SCAN": -19.9, "r²SCAN": -20.2}, {"member": "S on a site of As", "HSE06": -9.1, "DD-r²SCAN": -9.4, "r²SCAN": -10.0}, {"member": "Se on a site of As", "HSE06": -2.6, "DD-r²SCAN": -3.0, "r²SCAN": -3.4}, {"member": "Te on a site of As", "HSE06": 7.0, "DD-r²SCAN": 6.8, "r²SCAN": 6.5}], "agreement": {"margin": 0.7, "all methods": {"on_each_member's_sign": {"agree": 5, "disagree": 0, "too_close_to_tell": 1}, "on_each_pair's_order": {"agree": 15, "disagree": 0}}, "DD-r²SCAN against HSE06": {"on_each_member's_sign": {"agree": 5, "disagree": 0, "too_close_to_tell": 1}, "on_each_pair's_order": {"agree": 15, "disagree": 0}, "mean_difference": -0.767, "mean_absolute_difference_as_percent_of_the_mean_size": 6.8, "mean_absolute_difference_in_changes_between_members_as_percent_of_their_mean_size": 7.5}, "r²SCAN against HSE06": {"on_each_member's_sign": {"agree": 5, "disagree": 0}, "on_each_pair's_order": {"agree": 10, "disagree": 0}, "mean_difference": -0.6, "mean_absolute_difference_as_percent_of_the_mean_size": 4.2, "mean_absolute_difference_in_changes_between_members_as_percent_of_their_mean_size": 1.5}}}]}